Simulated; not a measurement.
{"material": "I4/mmm SrO₂(001) on P2/c InNbO₄(010)", "family": "junctions of semiconductors and insulators", "design": {"substrate": "InNbO4", "film": "SrO2", "fit": 1}, "method": "One abrupt interface between two stoichiometric slabs in vacuum, at 0 K, with the film strained to the substrate. Indices are on the axes of each space group's standard setting. Each crystal was relaxed beforehand in r²SCAN+rVV10 in VASP. The learned potential PET-MAD ranked its faces and endings, and with D3 chose the arrangement, and but for magnetic metals and some other magnets set the film's thinning and inner displacements and each slab's far face, which DFT holds as they are. r²SCAN+rVV10 in our DFT code (PAW, 480 eV, dipole correction) relaxed up to 6 Å on each side of the interface, and the same atoms of each slab alone, for up to three pairs of endings. The values are those of the pair with the highest work of separation less the cost of its two cuts, which is the potential's less what the bare slabs gain in DFT. Band edges are those of the unstrained bulk crystals in HSE06, plus any spin–orbit shift from r²SCAN in VASP, lined up by the atoms' potentials in each slab's middle, and followed to the interface along any field there.", "check_against_measurements": {"summary": "The valence offsets were compared with published measurements on 103 pairs, whatever face was measured, and the conduction offsets on 40, many of them derived from measured gaps. They were 0.91 and 0.93 eV off (root mean square). Half of the valence offsets were within 0.38 eV, but 19 missed by over 1 eV, and the worst by 3.9 eV. Sorted afterwards, those with a face that is said to be made neutral by a partly filled plane, or with a warning of a field, did no better than predicting no change, and those with a gap of over 6 eV were about 1.2 eV off. The work and the dipole are unchecked. About a fifth of the library was added after this comparison: most of its magnets, ordered alloys and semimetals, every crystal of over 24 atoms, and those with Pr, Nd or a noble gas.", "properties": {"valence offset": {"bar": "missed, with a mean error in a change of 0.92 eV, against a bar of 0.35 and 1.76 for predicting no change", "least_change_taken_as_resolved": "0.95 eV"}, "conduction offset": {"bar": "missed, with a mean error in a change of 0.70 eV, against a bar of 0.35 and 1.42 for predicting no change", "least_change_taken_as_resolved": "0.95 eV"}}}, "known_limit": "Our DFT code often warns that a k-mesh, which is shifted off Γ, lacks the crystal's symmetry. For 107 bulk crystals with that warning, the HSE06 gaps were within 0.1 eV of VASP's. Its effect on the slabs is untested.", "warnings": ["Nothing tests how far the two crystals would react in time, or whether this interface could be grown. Other faces, endings or oxygen contents can give very different values."], "substrate": {"formula": "InNbO4", "space_group": "P2/c", "lattice_lengths_A": [4.849, 5.783, 5.146], "face": "(010)", "cells_in_the_ending": 1, "outer_planes_before_relaxing": "O₂, In at 0.4 Å, Nb at 1.2 Å, O₂ at 1.6 Å", "on_the_relaxed_bare_face": "each element's outermost atom lies at a depth of 0.0 Å for O, 0.6 Å for In and 1.1 Å for Nb", "hse06_gap_eV": 4.87, "r2scan_rvv10_gap_without_spin_orbit_coupling_eV": 3.82, "spin_orbit_coupling_included": true, "bare_ionisation_energy_eV": 8.01, "bare_electron_affinity_eV": 3.14}, "film": {"formula": "SrO2", "space_group": "I4/mmm", "lattice_lengths_A": [3.532, 3.532, 6.64], "face": "(001)", "cells_in_the_ending": 1, "outer_planes_before_relaxing": "O, Sr at 0.7 Å, O at 1.5 Å", "on_the_relaxed_bare_face": "each element's outermost atom lies at a depth of 0.0 Å for O and 0.8 Å for Sr", "note": "The lattice lengths are the unstrained crystal's, and the bare levels the strained film's.", "hse06_gap_eV": 4.7, "r2scan_rvv10_gap_without_spin_orbit_coupling_eV": 3.46, "spin_orbit_coupling_included": true, "bare_ionisation_energy_eV": 5.98, "bare_electron_affinity_eV": 1.27}, "fit": "2 cells of SrO₂(001) on 1 of InNbO₄(010), with [1-10] along [100], in 25.0 Å² and 84 atoms; the film is strained by +3.2% and −3.0% in the plane and +0.4% along its normal", "values": {"valence_offset_eV": 1.05, "conduction_offset_eV": 0.89, "work_of_separation_J_per_m2": 1.04, "shortest_distance_across_A": 2.5, "interface_dipole_eV": -0.98, "alignment": "staggered (type II), with the lower conduction edge in InNbO₄ and the higher valence edge in SrO₂"}, "standard_errors": {}, "definitions": {"valence_offset_eV": "The film's valence edge less the substrate's.", "conduction_offset_eV": "The film's conduction edge less the substrate's.", "work_of_separation_J_per_m2": "The energy to part the interface into two relaxed slabs, with the film still strained.", "shortest_distance_across_A": "The shortest distance between an atom of the substrate and one of the film.", "interface_dipole_eV": "How far joining raises the film's levels against the substrate's, from where a common vacuum level puts them."}, "search": ["the learned potential PET-MAD, with D3's dispersion, relaxed 32 placings, and has a work of separation of 0.97 J/m² for this one", "InNbO₄ ends, before relaxing and in one cell of its face, in O₂, In at 0.4 Å, Nb at 1.2 Å, O₂ at 1.6 Å", "SrO₂ ends, before relaxing and in one cell of its face, in O, Sr at 0.7 Å, O at 1.5 Å"], "other_endings": [], "bonding": "shortest distance across 2.50 Å (Sr–O, the film's atom first); contacts within 1.17 times their covalent radii and 0.7 Å of both atoms' shortest: Sr–O 8.0 per nm² at 2.50–2.53 Å", "structure": {"cell_A": [[4.849, 0.0, 0.0], [0.092, 5.145, 0.0], [0.0, 0.0, 56.0]], "symbols": "O O In Nb O O O O Nb In O O O O In Nb O O O O Nb In O O O O In Nb O O O O Nb In O O O O In Nb O O O O Nb In O O O Sr O O Sr O O Sr O O Sr O O Sr O O Sr O O Sr O O Sr O O Sr O O Sr O O Sr O O Sr O", "substrate_atoms": 48, "positions_from_the_learned_potential_A": [[1.3, 2.28, 7.17], [3.59, 0.3, 7.17], [4.91, 3.87, 7.76], [2.44, 1.29, 8.26], [1.45, 4.9, 8.83], [3.53, 2.83, 8.83], [3.49, 0.29, 9.97], [1.41, 2.29, 9.97], [2.49, 3.86, 10.46], [0.02, 1.29, 11.21], [3.74, 3.07, 11.61], [1.25, 4.65, 11.61], [1.2, 2.07, 12.95], [3.69, 0.51, 12.95], [4.92, 3.86, 13.32], [2.45, 1.29, 14.13], [1.47, 4.83, 14.57], [3.52, 2.89, 14.57], [3.48, 0.31, 15.75], [1.42, 2.26, 15.75], [2.49, 3.86, 16.19], [4.87, 1.29, 17.0], [3.74, 3.08, 17.37], [1.25, 4.64, 17.37], [1.2, 2.07, 18.73], [3.69, 0.51, 18.73], [4.92, 3.86, 19.11], [2.45, 1.29, 19.91], [1.47, 4.83, 20.36], [3.52, 2.89, 20.36], [3.48, 0.31, 21.53], [1.42, 2.26, 21.53], [2.49, 3.86, 21.98], [4.87, 1.29, 22.78], [3.74, 3.08, 23.16], [1.25, 4.64, 23.16], [1.2, 2.07, 24.5], [3.7, 0.51, 24.51], [0.07, 3.86, 24.88], [2.45, 1.29, 25.67], [1.47, 4.84, 26.12], [3.52, 2.89, 26.13], [3.49, 0.29, 27.31], [1.38, 2.3, 27.27], [2.48, 3.87, 27.77], [0.03, 1.31, 28.48], [3.58, 2.88, 28.92], [1.3, 4.79, 28.9], [3.55, 2.41, 48.83], [3.6, 4.98, 48.03], [3.55, 2.42, 47.32], [3.59, 4.99, 45.48], [3.55, 2.42, 44.73], [3.6, 4.99, 43.99], [3.55, 2.42, 42.15], [3.6, 4.99, 41.4], [3.55, 2.42, 40.65], [3.6, 4.99, 38.82], [3.55, 2.42, 38.07], [3.6, 4.99, 37.32], [3.55, 2.42, 35.49], [3.6, 5.04, 34.73], [3.54, 2.53, 34.0], [3.66, 5.06, 32.15], [3.51, 2.5, 31.44], [3.54, 0.08, 30.67], [1.17, 4.98, 48.83], [1.13, 2.41, 48.03], [1.17, 4.99, 47.32], [1.12, 2.42, 45.48], [1.17, 4.99, 44.73], [1.13, 2.42, 43.99], [1.17, 4.99, 42.15], [1.13, 2.42, 41.4], [1.17, 4.99, 40.65], [1.13, 2.42, 38.82], [1.17, 4.99, 38.07], [1.13, 2.42, 37.32], [1.17, 4.99, 35.49], [1.12, 2.45, 34.74], [1.18, 5.03, 34.0], [1.07, 2.27, 32.09], [1.21, 4.95, 31.41], [1.08, 2.41, 30.6]], "relaxed_positions_A": [[1.3, 2.28, 7.17], [3.59, 0.3, 7.17], [4.91, 3.87, 7.76], [2.44, 1.29, 8.26], [1.45, 4.9, 8.83], [3.53, 2.83, 8.83], [3.49, 0.29, 9.97], [1.41, 2.29, 9.97], [2.49, 3.86, 10.46], [0.02, 1.29, 11.21], [3.74, 3.07, 11.61], [1.25, 4.65, 11.61], [1.2, 2.07, 12.95], [3.69, 0.51, 12.95], [4.92, 3.86, 13.32], [2.45, 1.29, 14.13], [1.47, 4.83, 14.57], [3.52, 2.89, 14.57], [3.48, 0.31, 15.75], [1.42, 2.26, 15.75], [2.49, 3.86, 16.19], [4.87, 1.29, 17.0], [3.74, 3.08, 17.37], [1.25, 4.64, 17.37], [1.2, 2.07, 18.73], [3.69, 0.51, 18.73], [4.92, 3.86, 19.11], [2.45, 1.29, 19.91], [1.47, 4.83, 20.36], [3.52, 2.89, 20.36], [3.48, 0.31, 21.53], [1.42, 2.26, 21.53], [2.49, 3.86, 21.98], [4.87, 1.29, 22.78], [3.74, 3.08, 23.16], [1.25, 4.64, 23.16], [1.21, 2.07, 24.5], [3.69, 0.51, 24.51], [0.07, 3.86, 24.89], [2.44, 1.29, 25.68], [1.47, 4.84, 26.12], [3.51, 2.89, 26.14], [3.49, 0.29, 27.32], [1.37, 2.3, 27.28], [2.48, 3.86, 27.78], [0.03, 1.31, 28.5], [3.58, 2.88, 28.93], [1.3, 4.79, 28.9], [3.56, 2.41, 48.78], [3.61, 4.99, 47.98], [3.56, 2.42, 47.27], [3.6, 5.0, 45.43], [3.56, 2.42, 44.68], [3.61, 4.99, 43.94], [3.56, 2.42, 42.1], [3.61, 4.99, 41.35], [3.56, 2.42, 40.6], [3.61, 4.99, 38.77], [3.56, 2.42, 38.02], [3.61, 4.99, 37.27], [3.56, 2.42, 35.44], [3.61, 5.05, 34.68], [3.55, 2.54, 33.96], [3.67, 5.06, 32.11], [3.52, 2.5, 31.43], [3.57, 0.11, 30.62], [1.18, 4.98, 48.78], [1.14, 2.41, 47.98], [1.18, 4.99, 47.27], [1.13, 2.42, 45.43], [1.18, 4.99, 44.68], [1.14, 2.42, 43.94], [1.18, 4.99, 42.1], [1.14, 2.42, 41.35], [1.18, 4.99, 40.6], [1.14, 2.42, 38.77], [1.18, 4.99, 38.02], [1.14, 2.42, 37.27], [1.18, 4.99, 35.44], [1.13, 2.45, 34.7], [1.19, 5.03, 33.95], [1.08, 2.27, 32.07], [1.22, 4.95, 31.39], [1.09, 2.39, 30.57]], "largest_force_eV_per_A": 0.018}, "run_times": ["structure search with the learned potential PET-MAD and D3 (84 atoms): 177 s on 16 vCPUs (AMD EPYC).", "r²SCAN+rVV10 potentials and edges of a bulk crystal in our DFT code, 2 runs (3 to 12 atoms): 7 s each on 16 vCPUs (AMD EPYC, Intel Xeon).", "HSE06 band edges of a bulk crystal in our DFT code, 2 runs (3 to 12 atoms): 8 to 10 s each on 16 vCPUs (AMD EPYC, Intel Xeon).", "r²SCAN+rVV10 relaxation of a slab in our DFT code, 3 runs (36 to 84 atoms): 62 to 507 s each on 16 vCPUs (Intel Xeon).", "r²SCAN+rVV10 single point of a slab in our DFT code, 3 runs (36 to 84 atoms): 36 to 101 s each on 16 vCPUs (Intel Xeon)."]}